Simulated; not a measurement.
{"formula": "Hf2VB6", "space_group": "P6/mmm", "property": "orbital make-up of the electronic states", "method": {"name": "r²SCAN, with Löwdin's projections of the states", "program": "our DFT code", "known_error": "In our tests on 61 crystals, our DFT code and VASP agreed within 0.05 eV on a centre and 1 point on a share nine times in ten, but another choice of orbitals often changes a share by 10 to 60% of itself, and typically moves a centre by 0.1 eV, or by 0.3 for an early metal's d and 0.7 for a metal's p."}, "notes": ["Our DFT code projects the states on free atoms' orbitals, made orthogonal by Löwdin's method, and our own script averages over energy, so counts and shares are approximate.", "A shell's centre is the mean energy of the middle 80% of its filled states, over all its element's atoms, and its marks are the means around their 10% and 90% points. Its count includes its share of the bonds, so a formally empty shell has one too.", "Energies are from the Fermi level, and states are counted down to −17 eV. A shell may have gaps between its marks, so its centre is a mean and needn't be a level. Weight in a distant band can pull a mark far out, and the centre too.", "Densities of states are of both spins, and are converged to about 5%, except beside narrow peaks and in dips. Those at the Fermi level are averaged over about 0.1 eV, so beside a steep edge they take in its tail.", "The rest of the states lies in shells that aren't named, such as most elements' outer s, or in no orbital, as between the atoms. Most metals' empty p shells aren't projected on, so their neighbours' counts and shares take in part of that weight.", "These states are calculated without spin–orbit coupling, which would split Hf 5d.", "The remaining notes are on the crystal's structure and ground state.", "r²SCAN can give a metal moments that are too large, or that the real one lacks, and can choose the wrong order."], "structure": {"cell": {"a": 5.331, "c": 3.407}, "sites": [["Hf", "2c", "1/3", "2/3", 0], ["V", "1a", 0, 0, 0], ["B", "6k", 0.3278, 0, 0.5]], "relaxed_in": "r²SCAN", "starting_structure": "a guess, made by putting other elements into a known structure and scaling its cell"}, "values": {"filled_shells": {"Hf 5d": {"electrons_per_atom": 3.0, "centre_eV": -4.49, "lower_mark_eV": -10.3, "upper_mark_eV": -1.3}, "V 3d": {"electrons_per_atom": 3.8, "centre_eV": -2.66, "lower_mark_eV": -6.4, "upper_mark_eV": -0.5}, "B 2p": {"electrons_per_atom": 2.5, "centre_eV": -5.45, "lower_mark_eV": -10.2, "upper_mark_eV": -2.7}}, "states_at_the_fermi_level_per_eV_per_atom": 0.21, "mean_states_per_eV_per_atom_in_ranges_from_the_fermi_level": {"−1.5 to 0 eV": 0.16, "−0.3 to 0 eV": 0.17, "0 to 0.3 eV": 0.27, "0 to 1.5 eV": 0.32}, "shares_at_the_fermi_level_percent": {"V 3d": 49, "Hf 5d": 29, "B 2p": 19, "the rest": 2}, "states_at_the_fermi_level_per_eV_per_atom_of_its_element": {"Hf 5d": 0.28, "V 3d": 0.95, "B 2p": 0.062}}, "ground_state": {"method": "r²SCAN", "program": "our DFT code", "energy_above_hull_meV_per_atom": 57, "magnetic_order": "antiferromagnetic"}, "notes_on_the_results": {"notes": ["Within 1.5 eV of the Fermi level the density of states, per eV and atom and averaged over about 0.1 eV, is highest (0.39) at the upper end of that range. Within 1.5 eV of the Fermi level it is lowest (0.099) at −0.85 eV."]}, "run_times": {"this_property": ["Our DFT code, r²SCAN single point with density of states (36 atoms, 210 k-points, 988-point k-mesh for the density of states, spin-polarised): 5.8 min on 16 vCPUs (AMD EPYC)."]}}